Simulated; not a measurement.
{"formula": "RbNa2GaO3", "space_group": "Cmcm", "property": "orbital make-up of the electronic states", "method": {"name": "r²SCAN, with Löwdin's projections of the states", "program": "our DFT code", "known_error": "In our tests on 61 crystals, our DFT code and VASP agreed within 0.05 eV on a centre and 1 point on a share nine times in ten, but another choice of orbitals often changes a share by 10 to 60% of itself, and typically moves a centre by 0.1 eV, or by 0.3 for an early metal's d and 0.7 for a metal's p."}, "notes": ["Our DFT code projects the states on free atoms' orbitals, made orthogonal by Löwdin's method, and our own script averages over energy, so counts and shares are approximate.", "A shell's centre is the mean energy of the middle 80% of its filled states, over all its element's atoms, and its marks are the means around their 10% and 90% points. Its count includes its share of the bonds, so a formally empty shell has one too.", "What a shell has below the lowest energy that is counted, as in the 2s bands of N, O and F, is left out, so its count can be short.", "Energies are from the valence-band top, and states are counted down to −12 eV, or −17 for Rb 4p and Ga 4s. A shell may have gaps between its marks, so its centre is a mean and needn't be a level. Weight in a distant band can pull a mark far out, and the centre too.", "The shares of the highest filled and the lowest empty state are means over any states that are degenerate with them. Those within 0.3 eV can differ, since a flatter band nearby can outweigh that state.", "These states are calculated without spin–orbit coupling, which would split Rb 4p.", "The remaining notes are on the crystal's structure and ground state.", "The gap in r²SCAN is typically 20 to 30% too narrow, by our tests."], "caution": "Some of these results are doubtful; see the notes after them.", "structure": {"cell": {"a": 10.12, "b": 6.691, "c": 6.177}, "sites": [["Rb", "4c", 0, 0.345, 0.25], ["Na", "8e", 0.2313, 0, 0], ["Ga", "4c", 0, 0.8367, 0.25], ["O", "4a", 0, 0, 0], ["O", "8g", 0.1583, 0.7048, 0.25]], "relaxed_in": "r²SCAN", "starting_structure": "a guess, made by putting other elements into another crystal's structure, and relaxing or resizing it with learned potentials"}, "values": {"filled_shells": {"Rb 4p": {"electrons_per_atom": 5.9, "centre_eV": -9.82, "lower_mark_eV": -10.1, "upper_mark_eV": -9.5}, "Ga 4s": {"electrons_per_atom": 0.6, "centre_eV": -6.11, "lower_mark_eV": -16.3, "upper_mark_eV": -2.8}, "Ga 4p": {"electrons_per_atom": 0.9, "centre_eV": -2.48, "lower_mark_eV": -5.5, "upper_mark_eV": -1.1}, "O 2p": {"electrons_per_atom": 5.2, "centre_eV": -1.12, "lower_mark_eV": -3.4, "upper_mark_eV": -0.2}}, "shares_within_0.3_eV_of_the_valence_band_top_percent": {"O 2p": 96, "the rest": 4}, "shares_within_0.3_eV_of_the_conduction_band_bottom_percent": {"Ga 4s": 7, "O 2p": 7, "the rest": 86}, "shares_of_the_highest_filled_state_percent": {"O 2p": 98, "the rest": 2}, "shares_of_the_lowest_empty_state_percent": {"Ga 4s": 7, "O 2p": 4, "the rest": 89}}, "ground_state": {"method": "r²SCAN", "program": "our DFT code", "energy_above_hull_meV_per_atom": 0, "magnetic_order": "none"}, "notes_on_the_results": {"notes": ["The highest energy at which Rb 4p holds most of the states is −9.50 eV, and the next band begins 3.45 eV above that.", "The rest of the states lies in shells that aren't named, such as most elements' outer s, or in no orbital, as between the atoms. At the conduction-band bottom it is so large that the named shells are a poor description. Most metals' empty p shells aren't projected on, so their neighbours' counts and shares take in part of that weight."]}, "run_times": {"this_property": ["Our DFT code, r²SCAN single point with density of states (14 atoms, 100 k-points, 900-point k-mesh for the density of states): 26 s on 16 vCPUs (Intel Xeon)."]}}